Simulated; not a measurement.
{"material": "amorphous Si₉₅Ti₅ oxynitride with 16% N", "family": "silicate, aluminate and oxynitride glasses", "design": {"Al": 0, "Mg": 0, "Sr": 0, "La": 0, "Y": 0, "Sc": 0, "Ta": 0, "Ti": 5, "nitrogen": 16}, "nominal_atomic_percent": {"Si": 33.31, "Ti": 1.75, "O": 54.55, "N": 10.39}, "method": "One small cell of this glass, which a learned potential quenched from the melt. r²SCAN in the DFT code relaxed the atoms without spin, in a cell whose volume the potential had set, and HSE06 was run on the result. A gap lies between a cell's highest filled and lowest empty levels at Γ, so tail and defect states count. The formation energy is from the elements' crystals and O₂ and N₂ molecules, with no correction. The quench is many orders of magnitude faster than any real melt's, and the glass has no hydrogen or pores, so a deposited film may be denser or lighter. This composition may crystallise, unmix or lose nitrogen when it is really melted.", "check_against_measurements": "None of these values has been checked against measurements.", "atoms_in_the_cell": {"N": 8, "O": 42, "Si": 26, "Ti": 1}, "shows_crystalline_order": false, "formation_energy_ev_per_atom": -2.548, "r2scan_gap_ev": 2.961, "hse06_gap_ev": 4.194, "relaxation": {"converged": true, "steps": 8, "energy_change_ev": -0.082, "largest_force_left_ev_per_angstrom": 0.031}, "structure_from_the_learned_potential": {"cubic_cell_side_angstrom": 10.242, "positions_angstrom": {"N": [[0.707, 7.327, 8.055], [3.516, 6.447, 7.176], [4.964, 8.254, 4.944], [3.009, 3.541, 8.839], [2.403, 3.177, 0.955], [3.144, 8.525, 8.591], [3.665, 5.337, 1.909], [6.958, 9.785, 0.766]], "O": [[5.941, 2.861, 4.608], [2.396, 8.146, 5.81], [1.248, 1.645, 2.978], [8.65, 4.348, 1.116], [2.906, 5.949, 9.712], [6.474, 6.156, 7.171], [6.902, 2.331, 1.638], [7.689, 9.252, 5.292], [8.181, 1.599, 5.451], [4.592, 0.744, 5.038], [7.312, 6.594, 4.891], [0.925, 9.524, 9.548], [9.098, 6.047, 6.755], [7.12, 8.416, 8.439], [5.548, 7.262, 1.421], [3.479, 5.888, 4.601], [1.702, 4.32, 3.333], [7.577, 5.764, 9.447], [8.253, 3.482, 3.569], [5.297, 7.009, 9.277], [0.611, 2.032, 9.246], [1.195, 4.816, 6.884], [0.653, 9.293, 2.375], [2.94, 0.878, 9.701], [7.096, 8.262, 3.056], [3.639, 2.555, 3.383], [1.898, 7.066, 2.985], [2.636, 9.824, 3.911], [8.98, 8.267, 9.974], [0.816, 7.246, 0.639], [10.189, 0.031, 4.646], [7.648, 4.106, 6.033], [8.075, 0.492, 3.115], [4.994, 9.683, 2.654], [6.442, 4.939, 2.369], [9.118, 1.307, 0.862], [3.678, 3.142, 5.986], [10.024, 5.089, 9.119], [5.075, 4.661, 0.15], [8.524, 0.425, 8.833], [8.421, 3.054, 9.14], [2.829, 8.863, 1.017]], "Si": [[2.662, 5.643, 3.188], [1.138, 0.109, 3.514], [6.096, 8.723, 1.885], [7.853, 9.354, 9.557], [2.167, 7.828, 7.37], [1.582, 8.096, 1.791], [5.266, 5.635, 1.499], [7.72, 0.905, 1.608], [2.224, 2.915, 2.639], [7.656, 5.694, 6.165], [2.161, 2.331, 9.723], [6.74, 8.087, 4.616], [0.135, 5.747, 7.678], [9.282, 1.707, 9.529], [8.63, 4.562, 9.756], [4.254, 9.69, 4.119], [3.39, 4.517, 0.258], [0.262, 8.035, 9.583], [7.533, 3.766, 2.149], [3.752, 7.164, 5.557], [4.436, 2.346, 4.771], [6.719, 6.837, 8.596], [2.542, 9.571, 9.801], [3.801, 6.94, 8.839], [7.51, 2.969, 4.919], [8.563, 0.239, 4.638]], "Ti": [[2.95, 4.337, 7.185]]}}, "structure_relaxed_by_dft": {"cubic_cell_side_angstrom": 10.242, "positions_angstrom": {"N": [[0.71, 7.313, 8.069], [3.504, 6.427, 7.202], [4.964, 8.262, 4.934], [2.974, 3.544, 8.795], [2.411, 3.196, 0.939], [3.145, 8.518, 8.601], [3.696, 5.329, 1.938], [6.967, 9.776, 0.768]], "O": [[5.928, 2.918, 4.587], [2.396, 8.136, 5.824], [1.24, 1.659, 2.939], [8.686, 4.319, 1.115], [2.911, 5.962, 9.761], [6.464, 6.125, 7.186], [6.893, 2.343, 1.629], [7.698, 9.25, 5.289], [8.148, 1.596, 5.45], [4.642, 0.758, 5.005], [7.288, 6.595, 4.899], [0.932, 9.515, 9.548], [9.069, 6.08, 6.796], [7.123, 8.391, 8.447], [5.546, 7.256, 1.41], [3.474, 5.896, 4.63], [1.715, 4.33, 3.336], [7.59, 5.749, 9.463], [8.262, 3.47, 3.563], [5.303, 6.986, 9.283], [0.6, 2.019, 9.265], [1.191, 4.837, 6.869], [0.66, 9.305, 2.374], [2.946, 0.887, 9.715], [7.096, 8.261, 3.057], [3.643, 2.541, 3.356], [1.925, 7.082, 2.994], [2.633, 9.862, 3.917], [8.983, 8.267, 9.976], [0.818, 7.25, 0.656], [10.179, 0.073, 4.63], [7.678, 4.107, 6.026], [8.039, 0.5, 3.115], [4.976, 9.656, 2.644], [6.477, 4.95, 2.34], [9.103, 1.296, 0.86], [3.654, 3.14, 5.951], [10.024, 5.073, 9.115], [5.073, 4.636, 0.144], [8.515, 0.416, 8.824], [8.417, 3.045, 9.139], [2.827, 8.865, 1.015]], "Si": [[2.679, 5.649, 3.203], [1.131, 0.134, 3.5], [6.095, 8.711, 1.881], [7.851, 9.346, 9.551], [2.177, 7.783, 7.383], [1.585, 8.1, 1.798], [5.284, 5.621, 1.484], [7.703, 0.919, 1.603], [2.231, 2.927, 2.634], [7.646, 5.692, 6.172], [2.158, 2.336, 9.71], [6.743, 8.093, 4.613], [0.127, 5.739, 7.68], [9.271, 1.698, 9.533], [8.641, 4.541, 9.762], [4.248, 9.708, 4.112], [3.394, 4.533, 0.29], [0.265, 8.031, 9.595], [7.552, 3.763, 2.14], [3.761, 7.175, 5.576], [4.429, 2.359, 4.753], [6.724, 6.816, 8.612], [2.541, 9.58, 9.808], [3.806, 6.938, 8.858], [7.502, 2.973, 4.906], [8.547, 0.249, 4.63]], "Ti": [[2.94, 4.33, 7.165]]}}, "run_times": ["a learned potential's quench at 7 K/ps in LAMMPS, 4 melts to a run, 4 runs (402 atoms): 3,594 to 3,697 s each on 4 vCPUs (AMD EPYC).", "a learned potential's quench of 6 small cells in LAMMPS (80 atoms): 150 s on 4 vCPUs (AMD EPYC).", "r²SCAN relaxation, 6 runs (77 to 80 atoms): 15 to 54 s each on 16 vCPUs (AMD EPYC).", "r²SCAN single point, 6 runs (77 to 80 atoms): 5 to 8 s each on 16 vCPUs (AMD EPYC, Intel Xeon).", "HSE06 single point, 6 runs (77 to 80 atoms): 12 to 18 s each on 16 vCPUs (AMD EPYC)."]}